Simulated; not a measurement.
{"formula": "SrAu2Sb2", "space_group": "P4/nmm", "property": "Bader charges", "method": {"name": "r²SCAN+rVV10, with Bader's analysis of the density", "program": "our DFT code", "known_error": "In our tests on over 100 crystals, our DFT code's and VASP's mean charges of an element differed by 0.01 e in the median, and by about 0.3 e at most, in perchlorates, where our DFT code's match a calculation with all the electrons."}, "notes": ["Sites are numbered by element in the order of the structure's list, and are given only where an element's atoms differ by 0.05 e or more.", "A Bader charge is not an oxidation state: in a salt it's usually smaller, and in an alloy it also counts how the atoms share the space.", "Our own script averages the atoms' charges, and gives any maximum of the density on a bond between two like atoms of a non-metal or metalloid to those atoms.", "Electrons between the atoms, as in an electride, count as an atom's unless the density has a maximum there.", "The values leave out spin–orbit coupling."], "caution": "The crystal's structure or ground state is in some doubt; see the notes after the results.", "structure": {"origin_choice": 2, "cell": {"a": 4.757, "c": 11.259}, "sites": [["Sr", "2c", 0.25, 0.25, 0.2343], ["Au", "2a", 0.75, 0.25, 0], ["Au", "2c", 0.25, 0.25, 0.6365], ["Sb", "2b", 0.75, 0.25, 0.5], ["Sb", "2c", 0.25, 0.25, 0.8706]], "relaxed_in": "r²SCAN+rVV10", "starting_structure": "a guess, made by putting other elements into another crystal's structure, and relaxing or resizing it with learned potentials"}, "values": {"mean_charges_e": {"Sr": 1.48, "Au": -0.79, "Sb": 0.05}, "charges_of_unlike_sites_e": {"Au1": -0.68, "Au2": -0.89, "Sb1": 0.07, "Sb2": 0.02}, "mean_basin_volumes_Å3": {"Sr": 20.5, "Au": 26.6, "Sb": 26.8}}, "ground_state": {"method": "r²SCAN+rVV10", "program": "our DFT code", "energy_above_hull_meV_per_atom": 59, "magnetic_order": "none"}, "notes_on_the_results": {"notes": ["The remaining notes are on the crystal's structure and ground state.", "Another structure of this formula, one built by analogy in space group P2_1/m, lies 15 meV per atom below the crystal."]}, "run_times": {"this_property": ["Our DFT code, r²SCAN+rVV10 single point with Bader charges (10 atoms, 384 k-points): 29 s on 4 vCPUs (AMD EPYC)."]}}